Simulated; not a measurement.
{"property": "migration barrier, by several methods", "host": "GaN", "host_structure": "wurtzite", "defect": "vacancy of Ga", "charge": -3, "unpaired_electrons": 0, "definition": "One hop of an atom of Ga into the fully charged vacancy, over the shortest distance between two sites of that element (in r²SCAN's perfect crystal, 3.18 Å), counted from the lower of its two ends. It had one elastic band, and no other path or form was sought, so it needn't be the barrier to long-range diffusion. That charge needn't be the stable one. This hop runs at 35° to the c axis, which lies along z.", "in_every_method": "The structures are r²SCAN's, in fixed supercells on the host's r²SCAN lattice, and the other methods' values are at those. A method shares the doubts of those that it builds on. There is no zero-point, thermal or spin–orbit term, and the two functionals have no added dispersion term. The supercells have no spin polarisation. A charged cell has a uniform background, and no correction, which would nearly cancel in a barrier.", "check_against_measurements": "The measured barriers were in cubic halides, LiH, MgO and SrTiO₃, and all but one were under 1 eV, so they say little of other oxides, nitrides or higher charges, whose errors may be several times as large.", "methods": [{"method": "r²SCAN", "program": "dft", "how": "Plane-wave PAW DFT at 520 eV, in 300 sites. The structures were relaxed with one mean-value k-point, and the value is from single points with 2×2×2 k-points.", "known_error": "It missed 18 measured barriers of vacancies in simple salts and oxides by 0.10 eV on average (at worst 0.34 too low).", "barrier_eV": 2.19, "energies_of_the_band's_images_as_relaxed_eV": [0.0, 0.78, 2.19, 1.55, 0.92, 0.36, 0.0]}, {"method": "HSE06", "program": "dft", "how": "r²SCAN's value, plus the change from r²SCAN to HSE06 in self-consistent single points, in 96 sites at 520 eV with 2×2×2 k-points.", "known_error": "It missed 18 measured barriers of vacancies in simple salts and oxides by 0.12 eV on average (at worst 0.38 too low).", "barrier_eV": 2.24}, {"method": "RPA+ on r²SCAN's orbitals", "program": "dft", "how": "r²SCAN's value, plus the change from r²SCAN to exact exchange with random-phase correlation and a local short-range correction, evaluated once on r²SCAN's orbitals. That is for the whole cell of 96 sites at 500 eV, without the cores' correlation, at the one k-point (½, ½, 0).", "known_error": "It missed 18 measured barriers of vacancies in simple salts and oxides by 0.09 eV on average (at worst 0.33 too low). Another k-point moved its change by up to 0.24 eV in a test with a small gap, and by 0.03 or less in four others.", "barrier_eV": 2.26, "each_run_with_its_scf": ["31.1 minutes on 32 vCPUs, with 26 GiB", "29.1 minutes on 32 vCPUs, with 26 GiB"]}, {"method": "RPA+ on HSE06's orbitals", "program": "dft", "how": "HSE06's value, plus the change from HSE06 to exact exchange with random-phase correlation and a local short-range correction, evaluated once on HSE06's orbitals. That is for the whole cell of 96 sites at 500 eV, without the cores' correlation, at the one k-point (½, ½, 0).", "known_error": "It missed 18 measured barriers of vacancies in simple salts and oxides by 0.09 eV on average (at worst 0.34 too low). Other k-points moved its change by up to 0.05 eV in five hops in Si and Ge.", "barrier_eV": 2.26, "each_run_with_its_scf": ["35.2 minutes on 32 vCPUs, with 33 GiB", "34.5 minutes on 32 vCPUs, with 33 GiB"]}, {"method": "CCSD(T) embedded in RPA+", "program": "dft", "how": "The value in RPA+ on HSE06's orbitals, plus the change when coupled cluster with singles, doubles and perturbative triples replaces it for 58 electrons on and around 1 Ga and 6 N, in the same cell and at the same k-point. It keeps about 8 to 11 virtual natural orbitals for each occupied one, with an MP2 correction for more. The rest of the crystal stays in RPA+.", "known_error": "It missed 18 measured barriers of vacancies in simple salts and oxides by 0.09 eV on average (at worst 0.34 too low). A larger region or more virtual orbitals moved it by up to 0.03 eV in five simple closed-shell hops.", "barrier_eV": 2.31, "each_run_with_its_scf_and_rpa": ["80.2 minutes on 32 vCPUs, with 39 GiB", "73.3 minutes on 32 vCPUs, with 38 GiB"]}], "warnings_in_those_runs": {"correlation_precision": "With these settings, the correlated method runs partly below double precision."}, "structures": {"about": "r²SCAN's places in the smaller cell, in Å, of the atoms near the change, at the minimum and then at the saddle, where like atoms are paired by nearness. A star marks CCSD(T)'s region.", "unit_cell_ang": [[3.183, 0.0, 0.0], [-1.592, 2.757, 0.0], [0.0, 0.0, 5.183]], "supercell_ang": [[0.0, 0.0, -10.367], [9.549, -5.513, 0.0], [-9.549, -5.513, 0.0]], "atoms": ["Ga* 0.00 0.00 0.00 → 0.81 -0.49 0.82", "N* -0.17 0.10 1.84 → -0.19 0.11 2.13", "N* 1.57 -0.91 -0.72 → 1.75 -1.01 -0.69", "N* -0.01 1.86 -0.70 → 0.04 1.91 -0.67", "N* -1.62 -0.92 -0.70 → -1.63 -0.98 -0.66", "N* 1.57 -2.92 1.84 → 1.51 -2.78 1.78", "N* 3.31 0.10 1.84 → 3.17 0.08 1.78", "Ga 1.57 -2.72 0.00 → 1.63 -2.90 -0.11", "Ga 3.15 0.00 0.00 → 3.32 0.03 -0.10", "Ga -1.56 -0.89 2.53 → -1.66 -0.91 2.58", "Ga -0.01 1.80 2.53 → -0.04 1.89 2.58", "Ga 1.57 2.77 -0.04 → 1.57 2.76 -0.05", "Ga -1.61 -2.75 -0.04 → -1.61 -2.74 -0.05", "Ga -1.60 2.76 -0.02 → -1.54 2.71 -0.03", "Ga -3.19 0.00 -0.02 → -3.11 -0.02 -0.03", "Ga -1.61 -0.90 -2.63 → -1.58 -0.90 -2.55", "Ga -0.02 1.84 -2.63 → -0.01 1.83 -2.55", "Ga 1.57 -0.91 -2.68 → 1.55 -0.89 -2.65", "N -0.05 0.03 -3.27 → -0.04 0.03 -3.26"]}, "run_times": ["r²SCAN relaxation of the crystal, in the DFT code (4 atoms): 11 s on 16 vCPUs (AMD EPYC).", "r²SCAN relaxation, in the DFT code, 4 runs (95 to 299 atoms): 20 to 167 s each on 16 vCPUs (AMD EPYC).", "r²SCAN elastic band, in the DFT code, 2 runs (95 to 299 atoms): 62 to 491 s each on 32 vCPUs (AMD EPYC).", "r²SCAN single point, in the DFT code, 4 runs (95 to 299 atoms): 21 to 288 s each on 16 vCPUs (AMD EPYC).", "HSE06 single point, in the DFT code, 2 runs (95 atoms): 136 s each on 16 vCPUs (AMD EPYC).", "RPA+ single point on r²SCAN's orbitals, in the DFT code, 2 runs (95 atoms): 1,749 to 1,870 s each on 32 vCPUs (AMD EPYC).", "RPA+ single point on HSE06's orbitals, in the DFT code, 2 runs (95 atoms): 2,073 to 2,116 s each on 32 vCPUs (AMD EPYC).", "CCSD(T) within RPA+ single point on HSE06's orbitals, in the DFT code, 2 runs (95 atoms): 4,397 to 4,814 s each on 32 vCPUs (AMD EPYC)."]}